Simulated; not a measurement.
{"series": "The 180° wall on (11-20), the Y wall, in LiNbO₃, on its own relaxed lattice, with a defect at (0.875, 0.25, 0.625) of the non-polar parent's rhombohedral cell, in a supercell of 220 sites", "what_changes": "the defect", "about": "These values are gathered from the members' own records, and the series may have further members that aren't given here. A pair of members is compared in the methods that have both. The methods disagree on it if two put it in opposite orders, each by more than any stated margin, and it's otherwise too close to tell if one is within that margin. Signs are counted likewise. A percentage is null where the mean size is within the margin. Agreement between methods doesn't show that they're right.", "quantities": [{"quantity": "the defect's binding energy to the wall, in eV", "methods_and_checks": ["Plane-wave PAW DFT at 0 K in the DFT code. The structures are r²SCAN+rVV10's, and the other methods are single points on those, scaled to their own lattices. No measured binding energy was found. In cells of 1.5 to 2.25 times the area, those of 54 cases in wurtzites changed on average by 7% of their mean size (one more took another form), three in PbTiO₃ by 27% and nine in HfO₂ by 23%."], "members": [{"member": "F in place of O, with a charge of +1", "r²SCAN+rVV10": 0.062, "r²SCAN": 0.06, "PBEsol": 0.051, "LDA": 0.053, "HSE06": 0.058}, {"member": "N in place of O, with a charge of −1", "r²SCAN+rVV10": 0.083, "r²SCAN": 0.083, "PBEsol": 0.075, "LDA": 0.075, "HSE06": 0.078}, {"member": "a proton bound to O, with a charge of +1", "r²SCAN+rVV10": 0.058, "r²SCAN": 0.042, "PBEsol": 0.036, "LDA": 0.06, "HSE06": 0.027}, {"member": "a vacancy of O, with a charge of +2", "r²SCAN+rVV10": 0.145, "r²SCAN": 0.144, "PBEsol": 0.112, "LDA": 0.097, "HSE06": 0.146}], "agreement": {"margin": 0.02, "all methods": {"on_each_member's_sign": {"agree": 4, "disagree": 0}, "on_each_pair's_order": {"agree": 3, "disagree": 0, "too_close_to_tell": 3}}, "r²SCAN against r²SCAN+rVV10": {"on_each_member's_sign": {"agree": 4, "disagree": 0}, "on_each_pair's_order": {"agree": 5, "disagree": 0, "too_close_to_tell": 1}, "mean_difference": -0.00475, "mean_absolute_difference_as_percent_of_the_mean_size": 5.5, "mean_absolute_difference_in_changes_between_members_as_percent_of_their_mean_size": 17.4}, "PBEsol against r²SCAN+rVV10": {"on_each_member's_sign": {"agree": 4, "disagree": 0}, "on_each_pair's_order": {"agree": 5, "disagree": 0, "too_close_to_tell": 1}, "mean_difference": -0.0185, "mean_absolute_difference_as_percent_of_the_mean_size": 21.3, "mean_absolute_difference_in_changes_between_members_as_percent_of_their_mean_size": 30.5}, "LDA against r²SCAN+rVV10": {"on_each_member's_sign": {"agree": 4, "disagree": 0}, "on_each_pair's_order": {"agree": 4, "disagree": 0, "too_close_to_tell": 2}, "mean_difference": -0.0158, "mean_absolute_difference_as_percent_of_the_mean_size": 19.3, "mean_absolute_difference_in_changes_between_members_as_percent_of_their_mean_size": 53.5}, "HSE06 against r²SCAN+rVV10": {"on_each_member's_sign": {"agree": 4, "disagree": 0}, "on_each_pair's_order": {"agree": 4, "disagree": 0, "too_close_to_tell": 2}, "mean_difference": -0.00975, "mean_absolute_difference_as_percent_of_the_mean_size": 11.8, "mean_absolute_difference_in_changes_between_members_as_percent_of_their_mean_size": 34.4}}}, {"quantity": "the barrier of the step through the defect, as the mean of its two directions, less the clean wall's, in eV", "methods_and_checks": ["Plane-wave PAW DFT at 0 K in the DFT code. The structures are r²SCAN+rVV10's, and the other methods are single points on those, scaled to their own lattices. These barriers are for a periodic cell, and none has been checked against a measurement. In AlN eight defects' effects on one changed by 100% of their mean size, on average, in a cell of twice the area."], "members": [{"member": "F in place of O, with a charge of +1", "r²SCAN+rVV10": -0.122, "r²SCAN": -0.134, "PBEsol": -0.102, "HSE06": -0.156}, {"member": "N in place of O, with a charge of −1", "r²SCAN+rVV10": -0.017, "r²SCAN": -0.027, "PBEsol": -0.004, "HSE06": -0.043}, {"member": "a proton bound to O, with a charge of +1", "r²SCAN+rVV10": -0.134, "r²SCAN": -0.143, "PBEsol": -0.115, "HSE06": -0.16}, {"member": "a vacancy of O, with a charge of +2", "r²SCAN+rVV10": -0.17, "r²SCAN": -0.178, "PBEsol": -0.14, "HSE06": -0.196}], "agreement": {"margin": 0.02, "all methods": {"on_each_member's_sign": {"agree": 3, "disagree": 0, "too_close_to_tell": 1}, "on_each_pair's_order": {"agree": 5, "disagree": 0, "too_close_to_tell": 1}}, "r²SCAN against r²SCAN+rVV10": {"on_each_member's_sign": {"agree": 3, "disagree": 0, "too_close_to_tell": 1}, "on_each_pair's_order": {"agree": 5, "disagree": 0, "too_close_to_tell": 1}, "mean_difference": -0.00975, "mean_absolute_difference_as_percent_of_the_mean_size": 8.8, "mean_absolute_difference_in_changes_between_members_as_percent_of_their_mean_size": 2.8}, "PBEsol against r²SCAN+rVV10": {"on_each_member's_sign": {"agree": 3, "disagree": 0, "too_close_to_tell": 1}, "on_each_pair's_order": {"agree": 5, "disagree": 0, "too_close_to_tell": 1}, "mean_difference": 0.0205, "mean_absolute_difference_as_percent_of_the_mean_size": 18.5, "mean_absolute_difference_in_changes_between_members_as_percent_of_their_mean_size": 11.0}, "HSE06 against r²SCAN+rVV10": {"on_each_member's_sign": {"agree": 3, "disagree": 0, "too_close_to_tell": 1}, "on_each_pair's_order": {"agree": 5, "disagree": 0, "too_close_to_tell": 1}, "mean_difference": -0.028, "mean_absolute_difference_as_percent_of_the_mean_size": 25.3, "mean_absolute_difference_in_changes_between_members_as_percent_of_their_mean_size": 5.1}}}, {"quantity": "the highest climb to pass the defect, in the harder direction, less the clean wall's barrier, in eV", "methods_and_checks": ["Plane-wave PAW DFT at 0 K in the DFT code. The structures are r²SCAN+rVV10's, and the other methods are single points on those, scaled to their own lattices. These barriers are for a periodic cell, and none has been checked against a measurement. In AlN eight defects' effects on one changed by 100% of their mean size, on average, in a cell of twice the area."], "members": [{"member": "F in place of O, with a charge of +1", "r²SCAN+rVV10": 0.101, "r²SCAN": 0.099, "PBEsol": 0.086, "HSE06": 0.096}, {"member": "N in place of O, with a charge of −1", "r²SCAN+rVV10": 0.083, "r²SCAN": 0.083, "PBEsol": 0.076, "HSE06": 0.079}, {"member": "a proton bound to O, with a charge of +1", "r²SCAN+rVV10": 0.413, "r²SCAN": 0.381, "PBEsol": 0.44, "HSE06": 0.357}, {"member": "a vacancy of O, with a charge of +2", "r²SCAN+rVV10": 0.186, "r²SCAN": 0.172, "PBEsol": 0.156, "HSE06": 0.151}], "agreement": {"margin": 0.02, "all methods": {"on_each_member's_sign": {"agree": 4, "disagree": 0}, "on_each_pair's_order": {"agree": 5, "disagree": 0, "too_close_to_tell": 1}}, "r²SCAN against r²SCAN+rVV10": {"on_each_member's_sign": {"agree": 4, "disagree": 0}, "on_each_pair's_order": {"agree": 5, "disagree": 0, "too_close_to_tell": 1}, "mean_difference": -0.012, "mean_absolute_difference_as_percent_of_the_mean_size": 6.1, "mean_absolute_difference_in_changes_between_members_as_percent_of_their_mean_size": 10.0}, "PBEsol against r²SCAN+rVV10": {"on_each_member's_sign": {"agree": 4, "disagree": 0}, "on_each_pair's_order": {"agree": 5, "disagree": 0, "too_close_to_tell": 1}, "mean_difference": -0.00625, "mean_absolute_difference_as_percent_of_the_mean_size": 10.1, "mean_absolute_difference_in_changes_between_members_as_percent_of_their_mean_size": 16.7}, "HSE06 against r²SCAN+rVV10": {"on_each_member's_sign": {"agree": 4, "disagree": 0}, "on_each_pair's_order": {"agree": 5, "disagree": 0, "too_close_to_tell": 1}, "mean_difference": -0.025, "mean_absolute_difference_as_percent_of_the_mean_size": 12.8, "mean_absolute_difference_in_changes_between_members_as_percent_of_their_mean_size": 17.3}}}]}